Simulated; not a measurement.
{"material": "P6/mmm NdGa₂(10-12) on P-4m2 CdZnTe₂(100) [zincblende (110)]", "family": "metals on semiconductors and insulators", "design": {"substrate": "CdZnTe2", "film": "NdGa2", "fit": 1}, "method": "One abrupt interface between two stoichiometric slabs in vacuum, at 0 K, with the film strained to the substrate. Indices are on the axes of each space group's standard setting. Each crystal was relaxed beforehand in r²SCAN+rVV10 in VASP. The learned potential PET-MAD ranked its faces and endings, and with D3 chose the arrangement, and but for magnetic metals and some other magnets set the film's thinning and inner displacements and each slab's far face, which DFT holds as they are. r²SCAN+rVV10 in our DFT code (PAW, 480 eV, dipole correction) relaxed up to 6 Å on each side of the interface, and the same atoms of each slab alone, for up to three pairs of endings. The values are those of the pair with the highest work of separation less the cost of its two cuts, which is the potential's less what the bare slabs gain in DFT. Band edges are those of the unstrained bulk crystals in HSE06, plus any spin–orbit shift from r²SCAN in VASP, lined up by the atoms' potentials in each slab's middle, and followed to the interface along any field there.", "check_against_measurements": {"summary": "The barriers were compared with published measurements on 249 pairs, whatever face was measured and with a pair's two barriers related by its measured gap, and were 0.45 eV off for electrons and 0.53 for holes (root mean square), with the largest misses on wide gaps. Their differences between two substrates under one metal beat predicting none, though for electrons only narrowly without the gaps of over 5 eV, but those between two metals on one substrate didn't: they were 0.44 eV off against 0.38, though 70% of those measured at 0.2 eV or more had the right sign. The works were compared with those of 62 pairs, mostly from liquid drops on ceramics or glass and then raised by 28% (the median by which the solid metals' calculated surface energies exceed their liquids' measured surface tensions), and were 0.76 J/m² too high on average, most of all on nitrides, SiC and diamond, and their differences were worse than predicting none (1.04 against 0.54 J/m²). The dipole is unchecked. Where two metals' barriers were calculated to differ by 0.65 eV or more, the measured difference was typically a third of that, so a ranking of metals is the calculation's, and may not hold in real contacts. The 25 electron barriers that were calculated at 0.6 eV or less, with 1.5 eV or more for holes, were 0.5 eV too low on average. About a fifth of the library was added after this comparison: most of its magnets, ordered alloys and semimetals, every crystal of over 24 atoms, and those with Pr, Nd or a noble gas. Eleven electron barriers with those metals, seven of them Cr's, were then 0.77 eV off, or 0.43 without Cr on BN, which was 2.2 eV too low. Three more were stopped unfinished.", "properties": {"electron barrier": {"bar": "missed, with an error in a change of substrate of 0.63 eV, against a bar of 0.40 and 1.31 for predicting no change", "least_change_taken_as_resolved": "0.65 eV"}, "hole barrier": {"bar": "missed, with an error in a change of substrate of 0.80 eV, against a bar of 0.40 and 1.71 for predicting no change", "least_change_taken_as_resolved": "0.8 eV"}}, "failed": {"a barrier's change between two metals on one substrate": "an error of 0.44 eV, against a bar of 0.40 and 0.38 for predicting no change", "work of separation": "an error in a change of 1.04 J/m², against a bar of 0.45 and 0.54 for predicting no change"}}, "known_limit": "Against measurements of liquid metals on crystals with a gap, this method's works of separation did worse than predicting no change. They are those of ideal, clean faces, and can be many times the measured ones, above all on diamond, SiC and nitrides.", "warnings": ["Under this face, CdZnTe₂'s ordered cell has planes with unlike shares of Cd and Zn, where a random alloy's are alike. So its bare levels and the values belong to this ordering and ending, and needn't be the alloy's.", "The 4f electrons of Nd are held in the core, as for a trivalent atom, by pslibrary's PAW files with an added f projector that was set by agreement with VASP.", "CdZnTe₂ is a small ordered cell, which stands for a crystal whose mixed atoms are usually disordered. Its gap and band edges may differ from a random one's by a few tenths of an eV.", "Nothing tests how far the two crystals would react in time, or whether this interface could be grown. Other faces, endings or oxygen contents can give very different values."], "caution": "Some of these results are doubtful; see the notes after them.", "substrate": {"formula": "CdZnTe2", "space_group": "P-4m2", "lattice_lengths_A": [4.431, 4.431, 6.381], "face": "(100)", "cells_in_the_ending": 1, "outer_planes_before_relaxing": "CdTe, ZnTe at 2.2 Å", "on_the_relaxed_bare_face": "each element's outermost atom lies at a depth of 0.0 Å for Te, 0.7 Å for Cd and 2.3 Å for Zn", "hse06_gap_eV": 1.53, "r2scan_rvv10_gap_without_spin_orbit_coupling_eV": 1.36, "spin_orbit_coupling_included": true, "bare_ionisation_energy_eV": 5.32, "bare_electron_affinity_eV": 3.79}, "film": {"formula": "NdGa2", "space_group": "P6/mmm", "lattice_lengths_A": [4.232, 4.232, 4.293], "face": "(10-12)", "cells_in_the_ending": 1, "outer_planes_before_relaxing": "Nd, Ga at 0.6 Å, Ga at 1.2 Å, Nd at 1.9 Å", "on_the_relaxed_bare_face": "each element's outermost atom lies at a depth of 0.0 Å for Nd and 0.6 Å for Ga", "note": "The lattice lengths are the unstrained crystal's, and the bare levels the strained film's.", "bare_work_function_eV": 2.79}, "fit": "3 cells of NdGa₂(10-12) on 4 of CdZnTe₂(100), with [10-1-1] along [010], in 113.1 Å² and 143 atoms; the film is strained by +4.3% and +0.5% in the plane and −1.6% along its normal", "values": {"electron_barrier_eV": 0.22, "hole_barrier_eV": 1.31, "work_of_separation_J_per_m2": 1.46, "shortest_distance_across_A": 2.63, "interface_dipole_eV": -1.22}, "standard_errors": {"electron_barrier_eV": 0.2, "hole_barrier_eV": 0.2, "interface_dipole_eV": 0.2}, "definitions": {"electron_barrier_eV": "The substrate's conduction edge less the Fermi level.", "hole_barrier_eV": "The Fermi level less the substrate's valence edge.", "work_of_separation_J_per_m2": "The energy to part the interface into two relaxed slabs, with the film still strained.", "shortest_distance_across_A": "The shortest distance between an atom of the substrate and one of the film.", "interface_dipole_eV": "How far joining raises the film's levels against the substrate's, from where a common vacuum level puts them.", "standard_errors": "Rough allowances for tied endings, a field in a slab, charge in r²SCAN's bands or a semimetal's gap on the k-mesh. They aren't statistical, and leave out the method's own error."}, "search": ["the learned potential PET-MAD, with D3's dispersion, relaxed 32 placings of 4 pairs of endings, and has a work of separation of 1.46 J/m² for this one", "CdZnTe₂ ends, before relaxing and in one cell of its face, in CdTe, ZnTe at 2.2 Å", "NdGa₂ ends, before relaxing and in one cell of its face, in Nd, Ga at 0.6 Å, Ga at 1.2 Å, Nd at 1.9 Å", "CdZnTe₂'s indices are on its ordered cell's axes, and its (100) is the (110) face of its parent zincblende", "the potential has no spin, and was given La in place of Nd"], "other_endings": ["in the same DFT with CdZnTe₂ ending in ZnTe, CdTe at 2.2 Å, which ranks 0.13 J/m² behind: electron barrier 0.42 eV, hole barrier 1.11 eV, dipole −1.52 eV and work of separation 1.33 J/m², with a bare ionisation energy of 5.42 eV for CdZnTe₂ and Ga–Zn nearest across (its joined cell's furthest atom, of Te, moved 2.77 Å; less sure, for a rearranged joined cell)", "in the same DFT with NdGa₂ ending in Ga, Ga at 0.6 Å, Nd at 1.2 Å, Ga at 1.9 Å, which ranks 0.52 J/m² behind: electron barrier 0.80 eV, hole barrier 0.73 eV, dipole −0.43 eV and work of separation 0.93 J/m², with a bare work function of 4.16 eV for NdGa₂ and Ga–Cd nearest across (its joined cell's furthest atom, of Ga, moved 1.12 Å)"], "bonding": "shortest distance across 2.63 Å (Ga–Cd, the film's atom first); contacts within 1.17 times their covalent radii and 0.7 Å of both atoms' shortest: Ga–Cd 4.4 per nm² at 2.63–2.97 Å, Ga–Te 2.7 per nm² at 2.78–2.99 Å, Nd–Cd 4.4 per nm² at 3.07–3.42 Å, Nd–Te 8.8 per nm² at 3.09–3.54 Å", "structure": {"cell_A": [[8.861, 0.0, 0.0], [0.0, 12.761, 0.0], [0.0, 0.0, 48.0]], "symbols": "Zn Te Cd Te Zn Te Cd Te Zn Te Cd Te Zn Te Cd Te Zn Te Cd Te Zn Te Cd Te Zn Te Cd Te Zn Te Cd Te Zn Te Cd Te Zn Te Cd Te Zn Te Cd Te Zn Te Cd Te Zn Te Cd Te Zn Te Cd Te Zn Te Cd Te Zn Te Cd Te Zn Te Cd Te Zn Te Cd Te Zn Te Cd Te Zn Te Cd Te Ga Ga Nd Ga Ga Nd Ga Ga Nd Ga Ga Nd Ga Ga Nd Ga Ga Nd Ga Ga Nd Ga Ga Nd Ga Ga Nd Ga Ga Nd Ga Ga Nd Ga Ga Nd Ga Ga Nd Ga Ga Nd Ga Ga Nd Ga Ga Nd Ga Ga Nd Ga Ga Nd Ga Ga Nd Ga Ga Nd Ga Ga Nd", "substrate_atoms": 80, "positions_from_the_learned_potential_A": [[2.21, 2.78, 8.02], [8.86, 1.64, 7.23], [0.0, 0.09, 9.57], [2.21, 4.72, 9.74], [2.22, 3.19, 11.9], [0.0, 1.73, 11.9], [0.0, 0.0, 14.11], [2.22, 4.65, 14.11], [2.22, 3.19, 16.33], [0.0, 1.73, 16.33], [0.0, 0.0, 18.54], [2.22, 4.65, 18.54], [2.22, 3.19, 20.76], [0.0, 1.73, 20.76], [0.09, 12.65, 22.84], [2.23, 4.71, 22.98], [2.14, 2.89, 24.82], [8.85, 1.46, 25.15], [0.66, 0.68, 27.84], [2.34, 6.12, 27.48], [2.21, 9.16, 8.02], [8.86, 8.03, 7.23], [0.0, 6.47, 9.57], [2.21, 11.1, 9.74], [2.22, 9.57, 11.9], [0.0, 8.11, 11.9], [0.0, 6.38, 14.11], [2.22, 11.03, 14.11], [2.22, 9.57, 16.33], [0.0, 8.11, 16.33], [0.0, 6.38, 18.54], [2.22, 11.03, 18.54], [2.22, 9.57, 20.76], [0.0, 8.11, 20.76], [8.8, 6.33, 22.96], [2.36, 11.08, 22.91], [2.28, 9.55, 25.0], [8.79, 8.27, 25.04], [6.71, 7.21, 27.34], [2.11, 10.85, 27.35], [6.64, 2.78, 8.02], [4.43, 1.64, 7.23], [4.43, 0.09, 9.57], [6.65, 4.72, 9.74], [6.65, 3.19, 11.9], [4.43, 1.73, 11.9], [4.43, 0.0, 14.11], [6.65, 4.65, 14.11], [6.65, 3.19, 16.33], [4.43, 1.73, 16.33], [4.43, 0.0, 18.54], [6.65, 4.65, 18.54], [6.65, 3.19, 20.76], [4.43, 1.73, 20.76], [4.44, 0.23, 23.12], [6.59, 4.6, 22.97], [6.62, 2.91, 25.0], [4.33, 1.68, 25.62], [1.13, 3.55, 28.13], [7.22, 4.54, 26.94], [6.64, 9.16, 8.02], [4.43, 8.03, 7.23], [4.43, 6.47, 9.57], [6.65, 11.1, 9.74], [6.65, 9.57, 11.9], [4.43, 8.11, 11.9], [4.43, 6.38, 14.11], [6.65, 11.03, 14.11], [6.65, 9.57, 16.33], [4.43, 8.11, 16.33], [4.43, 6.38, 18.54], [6.65, 11.03, 18.54], [6.65, 9.57, 20.76], [4.43, 8.11, 20.76], [4.47, 6.46, 23.04], [6.6, 11.22, 22.84], [6.66, 9.83, 25.0], [4.6, 8.19, 25.3], [0.59, 8.38, 27.86], [6.36, 11.22, 27.32], [3.96, 2.07, 40.77], [5.16, 12.7, 40.26], [2.01, 4.2, 40.08], [7.55, 4.2, 39.29], [8.7, 2.07, 38.69], [5.55, 2.07, 38.05], [2.23, 2.07, 37.77], [3.21, 12.71, 36.9], [8.82, 4.2, 36.28], [5.41, 4.2, 35.6], [6.52, 2.08, 34.99], [3.19, 2.08, 34.38], [8.71, 2.07, 33.8], [1.0, 12.67, 33.25], [6.47, 4.18, 32.53], [3.03, 4.22, 31.72], [4.23, 2.09, 31.38], [0.85, 2.02, 30.83], [6.27, 2.04, 29.97], [7.56, 0.01, 29.54], [4.16, 0.15, 28.71], [3.96, 6.32, 40.77], [5.16, 4.2, 40.26], [2.01, 8.45, 40.08], [7.55, 8.45, 39.29], [8.7, 6.32, 38.69], [5.55, 6.33, 38.05], [2.23, 6.33, 37.77], [3.21, 4.2, 36.9], [8.82, 8.46, 36.28], [5.41, 8.46, 35.6], [6.52, 6.33, 34.99], [3.19, 6.33, 34.38], [8.66, 6.34, 33.67], [1.02, 4.22, 33.26], [6.43, 8.47, 32.54], [3.0, 8.47, 31.66], [4.26, 6.34, 31.36], [0.94, 6.29, 30.58], [6.41, 6.31, 30.16], [7.63, 4.12, 29.61], [4.46, 4.21, 28.75], [3.96, 10.58, 40.77], [5.16, 8.45, 40.26], [2.01, 12.71, 40.08], [7.55, 12.7, 39.29], [8.7, 10.58, 38.69], [5.55, 10.58, 38.05], [2.23, 10.58, 37.77], [3.21, 8.45, 36.9], [8.82, 12.71, 36.28], [5.41, 12.71, 35.6], [6.52, 10.59, 34.99], [3.19, 10.58, 34.38], [8.64, 10.57, 33.66], [1.01, 8.46, 33.21], [6.42, 12.71, 32.53], [3.03, 12.71, 31.75], [4.21, 10.61, 31.26], [0.89, 10.61, 30.54], [6.44, 10.59, 30.09], [7.61, 8.41, 29.71], [4.17, 8.62, 28.69]], "relaxed_positions_A": [[2.21, 2.78, 8.02], [8.86, 1.64, 7.23], [0.0, 0.09, 9.57], [2.21, 4.72, 9.74], [2.22, 3.19, 11.9], [0.0, 1.73, 11.9], [0.0, 0.0, 14.11], [2.22, 4.65, 14.11], [2.22, 3.19, 16.33], [0.0, 1.73, 16.33], [0.0, 0.0, 18.54], [2.22, 4.65, 18.54], [2.22, 3.19, 20.76], [0.0, 1.73, 20.76], [0.08, 12.69, 22.9], [2.22, 4.7, 22.98], [2.16, 2.85, 24.81], [8.85, 1.46, 25.23], [0.87, 0.72, 27.95], [2.38, 6.13, 27.46], [2.21, 9.16, 8.02], [8.86, 8.03, 7.23], [0.0, 6.47, 9.57], [2.21, 11.1, 9.74], [2.22, 9.57, 11.9], [0.0, 8.11, 11.9], [0.0, 6.38, 14.11], [2.22, 11.03, 14.11], [2.22, 9.57, 16.33], [0.0, 8.11, 16.33], [0.0, 6.38, 18.54], [2.22, 11.03, 18.54], [2.22, 9.57, 20.76], [0.0, 8.11, 20.76], [8.8, 6.35, 23.02], [2.33, 11.09, 22.88], [2.28, 9.59, 25.01], [8.81, 8.27, 25.1], [6.79, 7.29, 27.35], [2.2, 10.85, 27.37], [6.64, 2.78, 8.02], [4.43, 1.64, 7.23], [4.43, 0.09, 9.57], [6.65, 4.72, 9.74], [6.65, 3.19, 11.9], [4.43, 1.73, 11.9], [4.43, 0.0, 14.11], [6.65, 4.65, 14.11], [6.65, 3.19, 16.33], [4.43, 1.73, 16.33], [4.43, 0.0, 18.54], [6.65, 4.65, 18.54], [6.65, 3.19, 20.76], [4.43, 1.73, 20.76], [4.42, 0.21, 23.14], [6.6, 4.59, 22.96], [6.61, 2.88, 25.01], [4.33, 1.64, 25.62], [1.14, 3.64, 28.18], [7.07, 4.57, 26.92], [6.64, 9.16, 8.02], [4.43, 8.03, 7.23], [4.43, 6.47, 9.57], [6.65, 11.1, 9.74], [6.65, 9.57, 11.9], [4.43, 8.11, 11.9], [4.43, 6.38, 14.11], [6.65, 11.03, 14.11], [6.65, 9.57, 16.33], [4.43, 8.11, 16.33], [4.43, 6.38, 18.54], [6.65, 11.03, 18.54], [6.65, 9.57, 20.76], [4.43, 8.11, 20.76], [4.47, 6.45, 23.08], [6.6, 11.21, 22.83], [6.65, 9.81, 25.0], [4.57, 8.22, 25.29], [0.72, 8.42, 28.0], [6.42, 11.19, 27.35], [3.88, 2.08, 40.63], [5.08, 12.71, 40.12], [1.94, 4.2, 39.94], [7.48, 4.2, 39.15], [8.63, 2.08, 38.55], [5.47, 2.08, 37.91], [2.15, 2.08, 37.63], [3.14, 12.71, 36.76], [8.75, 4.21, 36.14], [5.34, 4.21, 35.46], [6.45, 2.08, 34.85], [3.11, 2.08, 34.24], [8.66, 2.08, 33.74], [0.88, 12.69, 33.07], [6.4, 4.17, 32.46], [3.02, 4.22, 31.65], [4.27, 2.1, 31.35], [0.82, 2.04, 30.78], [6.32, 2.06, 29.97], [7.63, 0.02, 29.57], [4.24, 0.07, 28.79], [3.88, 6.33, 40.63], [5.08, 4.2, 40.12], [1.94, 8.46, 39.94], [7.48, 8.46, 39.15], [8.63, 6.33, 38.55], [5.47, 6.33, 37.91], [2.15, 6.33, 37.63], [3.14, 4.21, 36.76], [8.75, 8.46, 36.14], [5.34, 8.46, 35.46], [6.45, 6.34, 34.85], [3.11, 6.34, 34.24], [8.63, 6.34, 33.65], [0.89, 4.22, 33.06], [6.38, 8.46, 32.47], [2.98, 8.48, 31.62], [4.24, 6.37, 31.31], [0.93, 6.31, 30.54], [6.38, 6.32, 30.13], [7.68, 4.15, 29.61], [4.46, 4.22, 28.78], [3.88, 10.58, 40.63], [5.08, 8.46, 40.12], [1.94, 12.71, 39.94], [7.48, 12.71, 39.15], [8.63, 10.58, 38.55], [5.47, 10.59, 37.91], [2.15, 10.59, 37.63], [3.14, 8.46, 36.76], [8.75, 12.72, 36.14], [5.34, 12.72, 35.46], [6.45, 10.59, 34.85], [3.11, 10.59, 34.24], [8.62, 10.58, 33.65], [0.87, 8.47, 32.99], [6.39, 12.73, 32.46], [3.02, 12.74, 31.72], [4.2, 10.62, 31.24], [0.91, 10.64, 30.52], [6.45, 10.61, 30.16], [7.62, 8.43, 29.76], [4.22, 8.61, 28.74]], "largest_force_eV_per_A": 0.065}, "notes_on_the_results": {"warnings": ["The Fermi level has reached r²SCAN's own conduction band, whose carriers hold it back, so the barriers are less sure. The edges are read just behind the relaxed atoms.", "The joined cell has rearranged, moving an atom of Cd in CdZnTe₂ by 5.0 Å, and another search could end elsewhere.", "The crystals have begun to react or mix, and the values include that. These atoms have lost at least half of their shortest bonds to their own crystal, and are bonded to the other: 1 Te of CdZnTe₂ (from Cd to Ga)."]}, "run_times": ["structure search with the learned potential PET-MAD and D3 (143 atoms): 370 s on 16 vCPUs (AMD EPYC).", "r²SCAN+rVV10 potentials and edges of a bulk crystal in our DFT code (4 atoms): 5 s on 16 vCPUs (AMD EPYC).", "HSE06 band edges of a bulk crystal in our DFT code (4 atoms): 8 s on 16 vCPUs (AMD EPYC).", "r²SCAN+rVV10 relaxation of a slab in our DFT code, 7 runs (63 to 143 atoms): 70 to 2,223 s each on 16 vCPUs (Intel Xeon).", "r²SCAN+rVV10 single point of a slab in our DFT code, 3 runs (143 atoms): 303 to 514 s each on 60 vCPUs (Intel Xeon).", "r²SCAN+rVV10 single point of a slab in our DFT code, 4 runs (63 to 80 atoms): 72 to 480 s each on 16 vCPUs (Intel Xeon)."]}